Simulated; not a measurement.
{"series": "In clusters on Ru(0001), with a quarter layer of O in hcp hollows (2×2)", "what_changes": "the number of atoms", "about": "These values are gathered from the members' own records, and the series may have further members that aren't given here. A pair of members is compared in the methods that have both. The methods disagree on it if two put it in opposite orders, each by more than any stated margin, and it's otherwise too close to tell if one is within that margin. Signs are counted likewise. A percentage is null where the mean size is within the margin. Agreement between methods doesn't show that they're right.", "quantities": [{"quantity": "binding of the last atom, against a lone adatom, in eV", "methods_and_checks": ["Slab DFT in our DFT code, on the lowest flat and heaped clusters that a search with learned potentials and DFT found. Each semilocal method relaxed those, and any hybrid's or VASP's values are single points. A positive binding is a gain. One that breaks or much stretches a bond of the slab counts as reacted, and is used only where no other was found, or where most clusters react. A cluster is heaped if an atom sits on top of others, or stands over 1.2 Å above one and clearly further from the slab, so an upright one counts. Any other is called flat, and can be tilted, puckered or even three-dimensional. Either may be a saddle. This method missed our own marks against measurements. In r²SCAN+rVV10, dimers' binding on metals had a median error of 47% (0.09 eV; always guessing the measured median gives 34%), too strong in 6 of 14, with the right sign in 10 of 11 changes over 0.1 eV. Lone atoms' binding, nearly all on metals, had a median error of 26% (0.53 eV; always guessing the measured median gives 15%), too strong in 21 of 26, with the right sign in 48 of 62 changes over 0.1 eV. Whether the flat cluster of six is the lower gave the observed wetting in 50 of 59 pairs, and wrongly said 'wets' in 9 and 'does not wet' in 0, while guessing that metals alone are wetted gets 50. No nitride, silica or passivated face was among these. The search can miss a form's lowest cluster, and the slab, its mesh or a sheet's cell can be too small. A search of twice the effort from another seed, on 25 random pairs whose surface mostly stays intact, ended over 0.1 eV lower for 8 of 129 structures and as much higher for 1 (by at most 1.2 eV, or 11% of that one's binding against free atoms). It found 6 forms that the first hadn't, and missed 3. With a denser mesh (and a metal one layer thicker) or a wider sheet, the binding per atom of 12 clusters of four against free atoms moved by at most 0.09 eV (2%). Heaped less flat moved by at most 0.11 eV (10% of its mean size), but for one case whose new search missed the lowest heap, by 2.0 eV."], "members": [{"member": "2 atoms", "note": "Its own record lists doubts.", "r²SCAN+rVV10": 0.16, "RPBE": -0.01, "PBEsol": 0.21}, {"member": "3 atoms", "note": "Its own record lists doubts.", "r²SCAN+rVV10": 0.15, "RPBE": -0.02, "PBEsol": 0.24}, {"member": "4 atoms", "note": "Its own record lists doubts.", "r²SCAN+rVV10": 0.04, "RPBE": -0.17, "PBEsol": -0.01}, {"member": "5 atoms", "note": "Its own record lists doubts.", "r²SCAN+rVV10": 0.11, "PBEsol": 0.16}, {"member": "6 atoms", "note": "Its own record lists doubts.", "r²SCAN+rVV10": 0.09, "PBEsol": 0.1}], "agreement": {"margin": 0.05, "all methods": {"on_each_member's_sign": {"agree": 2, "disagree": 0, "too_close_to_tell": 3}, "on_each_pair's_order": {"agree": 5, "disagree": 0, "too_close_to_tell": 5}}, "PBEsol against r²SCAN+rVV10": {"on_each_member's_sign": {"agree": 4, "disagree": 0, "too_close_to_tell": 1}, "on_each_pair's_order": {"agree": 5, "disagree": 0, "too_close_to_tell": 5}, "mean_difference": 0.03, "mean_absolute_difference_as_percent_of_the_mean_size": 45.5, "mean_absolute_difference_in_changes_between_members_as_percent_of_their_mean_size": 106.7}, "RPBE against r²SCAN+rVV10": {"on_each_member's_sign": {"agree": 0, "disagree": 0, "too_close_to_tell": 3}, "on_each_pair's_order": {"agree": 2, "disagree": 0, "too_close_to_tell": 1}, "mean_difference": -0.183, "mean_absolute_difference_as_percent_of_the_mean_size": 157.1, "mean_absolute_difference_in_changes_between_members_as_percent_of_their_mean_size": 33.3}}}, {"quantity": "heaped less flat, for the whole cluster (positive if flat is lower), in eV", "methods_and_checks": ["Slab DFT in our DFT code, on the lowest flat and heaped clusters that a search with learned potentials and DFT found. Each semilocal method relaxed those, and any hybrid's or VASP's values are single points. A positive binding is a gain. One that breaks or much stretches a bond of the slab counts as reacted, and is used only where no other was found, or where most clusters react. A cluster is heaped if an atom sits on top of others, or stands over 1.2 Å above one and clearly further from the slab, so an upright one counts. Any other is called flat, and can be tilted, puckered or even three-dimensional. Either may be a saddle. This method missed our own marks against measurements. In r²SCAN+rVV10, dimers' binding on metals had a median error of 47% (0.09 eV; always guessing the measured median gives 34%), too strong in 6 of 14, with the right sign in 10 of 11 changes over 0.1 eV. Lone atoms' binding, nearly all on metals, had a median error of 26% (0.53 eV; always guessing the measured median gives 15%), too strong in 21 of 26, with the right sign in 48 of 62 changes over 0.1 eV. Whether the flat cluster of six is the lower gave the observed wetting in 50 of 59 pairs, and wrongly said 'wets' in 9 and 'does not wet' in 0, while guessing that metals alone are wetted gets 50. No nitride, silica or passivated face was among these. The search can miss a form's lowest cluster, and the slab, its mesh or a sheet's cell can be too small. A search of twice the effort from another seed, on 25 random pairs whose surface mostly stays intact, ended over 0.1 eV lower for 8 of 129 structures and as much higher for 1 (by at most 1.2 eV, or 11% of that one's binding against free atoms). It found 6 forms that the first hadn't, and missed 3. With a denser mesh (and a metal one layer thicker) or a wider sheet, the binding per atom of 12 clusters of four against free atoms moved by at most 0.09 eV (2%). Heaped less flat moved by at most 0.11 eV (10% of its mean size), but for one case whose new search missed the lowest heap, by 2.0 eV."], "members": [{"member": "3 atoms", "note": "Its own record lists doubts.", "r²SCAN+rVV10": 1.27, "PBEsol": 1.26}, {"member": "4 atoms", "note": "Its own record lists doubts.", "r²SCAN+rVV10": 0.62, "RPBE": 0.48, "PBEsol": 0.63}, {"member": "5 atoms", "note": "Its own record lists doubts.", "r²SCAN+rVV10": 0.75, "PBEsol": 0.69}, {"member": "6 atoms", "note": "Its own record lists doubts.", "r²SCAN+rVV10": 0.77, "PBEsol": 0.74}], "agreement": {"margin": 0.05, "all methods": {"on_each_member's_sign": {"agree": 4, "disagree": 0}, "on_each_pair's_order": {"agree": 5, "disagree": 0, "too_close_to_tell": 1}}, "PBEsol against r²SCAN+rVV10": {"on_each_member's_sign": {"agree": 4, "disagree": 0}, "on_each_pair's_order": {"agree": 5, "disagree": 0, "too_close_to_tell": 1}, "mean_difference": -0.0225, "mean_absolute_difference_as_percent_of_the_mean_size": 3.2, "mean_absolute_difference_in_changes_between_members_as_percent_of_their_mean_size": 11.7}}}]}